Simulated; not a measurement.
{"subject": "Segregation of W to the Σ9 (221)[1-10] symmetric tilt boundary of Ir (fcc)", "series": ["Guests at the Σ9 (221)[1-10] symmetric tilt boundary of Ir (fcc), in which the guest changes", "W at the grain boundaries of Ir (fcc), in which the boundary changes", "W at the Σ9 (221)[1-10] symmetric tilt boundary of fcc metals, in which the host changes"], "method": "Plane-wave PAW r²SCAN, at a cutoff of 570 eV, with no spin–orbit coupling, zero-point energy or entropy. The periodic cell has 152 sites and one guest for every 0.89 nm² of the boundary, 9.8 Å from its images. Its size is fixed, and its second boundary, whose atoms are held, is 12.5 Å away. The learned potential PET-MAD proposed forms at the boundary from 21 starts. r²SCAN relaxed 6 of those forms, mostly the likeliest to be lowest. The perfect crystal, in a cell of 108 sites, was searched likewise. The starts had the guest both on sites and in holes, and an atom that it replaces goes to the perfect crystal. A guest beside a vacancy wasn't tried, and a large one may lie lower there. Relaxations ran to 0.015 eV/Å, looser than the program's default, on 4 k-points with a Gaussian smearing of 0.25 eV. Each energy is a single point on 28 k-points, at a smearing of 0.15 eV, with a search for lower electronic states, extrapolated to no smearing. In those the program solves a few k-points and interpolates to the rest, which isn't its default, and the search's trials take a coarser mesh. The other cells' meshes are about as dense. The other methods are such single points on r²SCAN's lowest structures, scaled to their own volume of Ir: PBEsol (330 eV, lengths × 0.9959) and RPBE (330 eV, lengths × 1.011). Neighbours are an element's atoms up to 1.25 times as far as its nearest. A segregation energy is a form's energy less that of the guest's lowest form in the perfect crystal, so a negative one means that the boundary binds it. Whether the guest would dissolve or precipitate isn't tested.", "known_errors": "In our tests on 14 cases in metals, twice the area moved the lowest segregation energy by 0.04 eV on average (6% of the mean size, and at most 0.20 eV), and the change in the work of separation by 0.05 eV on average (5% of the mean size, and at most 0.39 eV). Harder searches on other potentials found a form over 0.05 eV lower, in the bulk or at the boundary, in none of 40 random cases, and on the faces in 1 of 40.", "lab_check": "This sort missed its lab check, of segregation energies in metals. Differences between guests' enthalpies in one metal were off by 0.43 eV, or 139% of their measured size. The median of three of our higher-energy boundaries stood for a polycrystal. Ours is the lowest site's energy at 0 K, while a measurement is made hot, and averages over many sites.", "clean_boundary": {"method": "r²SCAN", "crystal": "fcc", "sigma": 9, "disorientation_deg": 38.94, "energy_J_m2": 1.286, "excess_volume_A": 0.3, "work_of_separation_J_m2": 4.45, "roomiest_hole_radius_A": 2.12, "roomiest_hole_radius_in_the_bulk_A": 1.92, "repeat_in_coincidence_cells": 1, "found_by": "A search of 1,811 trials on interatomic potentials, ranked by the learned PET-MAD, varied the grains' slide, the boundary's number of atoms and its repeat, at the crystal's composition. r²SCAN relaxed the lowest candidates, and this is the lowest of those that ended soundly, or the simplest that ties with it."}, "in_the_perfect_crystal": [{"form": "in place of Ir", "r²SCAN": {"site_without_the_guest": {"neighbours": "12 Ir at a mean 2.72 Å", "Voronoi_volume_A3": 14.2}, "guest_to_neighbours_A": {"Ir": [2.7, 2.7, 2.7, 2.7, 2.7, 2.7, 2.7, 2.7, 2.7, 2.7, 2.7, 2.7]}, "guest_Voronoi_volume_A3": 14.0, "largest_move_of_the_host_A": 0.03, "guest_Bader_charge_e": 1.37}}], "at_the_boundary": [{"form": "in place of Ir, 3.7 Å from the plane", "such_places_per_nm2": 9.02, "r²SCAN": {"site_without_the_guest": {"neighbours": "12 Ir at a mean 2.72 Å", "Voronoi_volume_A3": 14.2}, "guest_to_neighbours_A": {"Ir": [2.63, 2.69, 2.69, 2.7, 2.7, 2.71, 2.71, 2.71, 2.71, 2.75, 2.75, 2.76]}, "guest_Voronoi_volume_A3": 14.0, "largest_move_of_the_host_A": 0.03, "guest_Bader_charge_e": 1.39, "segregation_energy_eV": -0.2}}, {"form": "in place of Ir, 3.0 Å from the plane (the tightest site)", "such_places_per_nm2": 9.02, "r²SCAN": {"site_without_the_guest": {"neighbours": "12 Ir at a mean 2.71 Å", "Voronoi_volume_A3": 14.0}, "guest_to_neighbours_A": {"Ir": [2.64, 2.66, 2.66, 2.69, 2.69, 2.7, 2.7, 2.71, 2.71, 2.71, 2.73, 2.73]}, "guest_Voronoi_volume_A3": 13.9, "largest_move_of_the_host_A": 0.03, "guest_Bader_charge_e": 1.36, "segregation_energy_eV": 0.12}}, {"form": "in place of Ir, 1.2 Å from the plane (the roomiest site)", "such_places_per_nm2": 9.02, "r²SCAN": {"site_without_the_guest": {"neighbours": "10 Ir at a mean 2.68 Å", "Voronoi_volume_A3": 15.4}, "guest_to_neighbours_A": {"Ir": [2.55, 2.58, 2.59, 2.68, 2.68, 2.73, 2.73, 2.75, 2.87, 2.87, 3.17]}, "guest_Voronoi_volume_A3": 15.5, "largest_move_of_the_host_A": 0.08, "guest_Bader_charge_e": 1.35, "segregation_energy_eV": 0.18}}, {"form": "in place of Ir, 1.7 Å from the plane", "such_places_per_nm2": 9.02, "r²SCAN": {"site_without_the_guest": {"neighbours": "11 Ir at a mean 2.72 Å", "Voronoi_volume_A3": 15.1}, "guest_to_neighbours_A": {"Ir": [2.66, 2.66, 2.66, 2.66, 2.72, 2.72, 2.73, 2.74, 2.74, 2.8, 2.8, 3.3]}, "guest_Voronoi_volume_A3": 15.0, "largest_move_of_the_host_A": 0.07, "guest_Bader_charge_e": 1.32, "segregation_energy_eV": 0.18}}, {"form": "in place of Ir, 2.4 Å from the plane", "such_places_per_nm2": 9.02, "r²SCAN": {"site_without_the_guest": {"neighbours": "11 Ir at a mean 2.71 Å", "Voronoi_volume_A3": 15.1}, "guest_to_neighbours_A": {"Ir": [2.67, 2.67, 2.7, 2.7, 2.7, 2.7, 2.71, 2.71, 2.71, 2.72, 2.72]}, "guest_Voronoi_volume_A3": 14.9, "largest_move_of_the_host_A": 0.04, "guest_Bader_charge_e": 1.34, "segregation_energy_eV": 0.34}}, {"form": "in place of Ir, 0.6 Å from the plane", "such_places_per_nm2": 9.02, "r²SCAN": {"site_without_the_guest": {"neighbours": "10 Ir at a mean 2.67 Å", "Voronoi_volume_A3": 14.9}, "guest_to_neighbours_A": {"Ir": [2.54, 2.62, 2.62, 2.65, 2.65, 2.66, 2.69, 2.69, 2.74, 2.74]}, "guest_Voronoi_volume_A3": 14.7, "largest_move_of_the_host_A": 0.04, "guest_Bader_charge_e": 1.32, "segregation_energy_eV": 0.37}}], "lowest_form": {"segregation_energy_eV": {"r²SCAN": -0.2, "PBEsol": -0.2, "RPBE": -0.19}, "agreement": "The methods agree on the sign. In r²SCAN, PBEsol and RPBE the boundary binds the guest. They span 0.01 eV, or 5% of the largest."}, "cohesion": {"method": "The cell is parted at the weakest cut that was found for the clean boundary (others may be as weak) by 13 Å of vacuum, with a dipole correction, and relaxed. The change in the work of separation is the guest's energy on the faces less that in its lowest form at the boundary (Rice and Wang's measure), so a positive one strengthens it and a negative one embrittles it. This is ideal brittle parting, with no plasticity, and it matters only as far as the guest gathers there. r²SCAN relaxed 3 of the potential's forms on the faces.", "lab_check": "This sort passed its lab check, of the sign of a guest's effect on cohesion in metals. Most of those measurements are loose, and the size of the change is unchecked.", "with_the_guest_in_its_lowest_form_on_or_just_under_either_face": {"form": "in place of Ir, 2.4 Å beneath the outermost plane of a face", "r²SCAN": {"site_without_the_guest": {"neighbours": "12 Ir at a mean 2.71 Å", "Voronoi_volume_A3": 14.0}, "guest_to_neighbours_A": {"Ir": [2.54, 2.64, 2.65, 2.69, 2.69, 2.72, 2.72, 2.74, 2.74, 2.74, 2.74, 2.75]}, "guest_Voronoi_volume_A3": 13.8, "largest_move_of_the_host_A": 0.03, "guest_Bader_charge_e": 1.43, "change_in_work_function_eV": -0.03, "segregation_energy_eV": -0.41}, "change_in_work_of_separation_eV_per_guest": {"r²SCAN": -0.21, "PBEsol": -0.19, "RPBE": -0.19}, "at_this_coverage": {"r²SCAN": {"J_m2": -0.04, "percent_of_the_clean_work": -0.9}}, "agreement": "The methods agree on the sign. In r²SCAN, PBEsol and RPBE it lowers the work of separation of the boundary. They span 0.02 eV, or 10% of the largest."}, "with_the_guest_left_where_that_cut_finds_it": "That cut misses the guest, which stays 3.0 Å under a face."}, "structure": {"about": "The lowest form at the boundary, relaxed in r²SCAN, in Å, from the guest outwards. The boundary is normal to z.", "cell": [[5.438, 8.156, 0.0], [-5.438, 8.156, 0.0], [0.0, 0.0, 24.958]], "atoms": "W 0.00 0.00 0.00; Ir 0.00 0.95 2.45; Ir -1.34 -2.22 -0.69; Ir 1.35 -2.22 -0.70; Ir -2.70 0.01 -0.07; Ir 2.70 0.01 -0.07; Ir -1.35 -1.39 1.88; Ir 1.35 -1.39 1.89; Ir -1.35 2.28 0.55; Ir 1.35 2.28 0.55; Ir -1.35 1.35 -1.98; Ir 1.35 1.35 -1.98; Ir 0.00 -0.88 -2.62; Ir -2.71 0.97 2.45; Ir 2.72 0.97 2.46; Ir 0.00 -3.61 1.21; Ir -2.72 -0.88 -2.63; Ir 2.72 -0.88 -2.63; Ir 0.00 3.65 -1.36; Ir 0.00 -0.94 4.16; Ir -1.36 3.15 3.07; Ir 1.36 3.15 3.07; Ir -2.71 -3.59 1.21; Ir 2.71 -3.59 1.21; Ir -4.08 -1.38 1.90; Ir 4.08 -1.38 1.90; Ir 0.00 -4.51 -1.36; Ir 0.00 4.56 1.20; Ir -1.36 -3.13 -3.26; Ir 1.36 -3.13 -3.26; Ir -2.71 3.62 -1.37; Ir 2.71 3.62 -1.37; Ir -4.07 1.36 -1.99; Ir 4.08 1.36 -1.99; Ir 0.00 2.74 -3.89; Ir 1.36 0.48 -4.56; Ir -1.36 0.48 -4.56; Ir -2.72 -0.92 4.16; Ir 2.72 -0.92 4.16; Ir 0.00 -1.78 -5.21; Ir -2.73 2.75 -3.91; Ir 2.73 2.75 -3.91; Ir 1.36 -3.11 4.78; Ir -1.36 -3.11 4.78; Ir 0.00 2.72 5.34; Ir -1.36 -5.01 3.06; Ir 1.36 -5.01 3.06; Ir -1.36 -5.87 0.55; Ir 1.37 -5.87 0.55; Ir -1.36 5.92 -0.69; Ir 1.37 5.92 -0.69; Ir -2.72 -1.78 -5.19; Ir 2.72 -1.78 -5.19; Ir -4.08 0.48 -4.56; Ir 4.08 0.48 -4.56; Ir 1.36 5.02 -3.26; Ir -1.36 5.02 -3.26; Ir 1.36 0.49 6.01; Ir -1.36 0.49 6.01; Ir 2.72 2.71 5.33; Ir -2.72 2.71 5.33; Ir 0.00 -5.41 -3.89; Ir 0.00 1.84 -6.46; Ir 0.00 -1.78 6.67; Ir -1.36 5.05 4.77; Ir 1.36 5.05 4.77; Ir -1.36 -4.06 -5.81; Ir 1.36 -4.06 -5.81; Ir -1.36 4.10 -5.81; Ir 1.36 4.10 -5.81; Ir 2.72 1.84 -6.47; Ir -2.72 1.84 -6.47; Ir -1.36 -0.38 -7.15; Ir 1.36 -0.38 -7.15; Ir -4.08 0.49 6.02; Ir 4.08 0.49 6.02; Ir 2.72 -1.78 6.67; Ir -2.72 -1.78 6.67; Ir 0.00 -7.20 2.44; Ir 0.00 -5.45 5.33; Ir 0.00 7.27 -2.62; Ir 0.00 1.85 7.92; Ir 0.00 -8.14 -0.06; Ir 0.00 -2.72 -7.70; Ir 0.00 6.38 -5.19; Ir -4.08 -0.38 -7.15; Ir 4.08 -0.38 -7.15; Ir 0.00 7.23 4.16; Ir 1.36 -4.06 7.29; Ir -1.36 -4.06 7.29; Ir 1.36 4.10 7.29; Ir -1.36 4.10 7.29; Ir -2.72 1.85 7.92; Ir 2.72 1.85 7.92; Ir -2.72 -2.72 -7.70; Ir 2.72 -2.72 -7.70; Ir -1.36 -0.42 8.59; Ir 1.36 -0.42 8.59; Ir -1.36 3.26 -8.32; Ir 1.36 3.26 -8.32; Ir 0.00 -6.32 -6.46; Ir 0.00 6.38 6.67; Ir 0.00 5.44 -7.70; Ir 0.00 -0.82 -9.41; Ir -4.08 -0.42 8.59; Ir 4.08 -0.42 8.59; Ir 0.00 -2.71 9.21; Ir -1.36 -4.90 -8.32; Ir 1.36 -4.90 -8.32; Ir -2.72 -0.82 -9.41; Ir 2.72 -0.82 -9.41; Ir 2.72 -2.71 9.21; Ir -2.72 -2.71 9.21; Ir 0.00 -6.31 7.92; Ir -1.36 1.36 -10.03; Ir 1.36 1.36 -10.03; Ir -1.36 3.20 9.85; Ir 1.36 3.20 9.85; Ir 0.00 0.96 10.49; Ir 0.00 5.45 9.21; Ir -2.72 0.96 10.49; Ir 2.72 0.96 10.49; Ir -4.08 1.36 -10.03; Ir 4.08 1.36 -10.03; Ir -1.36 -4.95 9.85; Ir 1.36 -4.95 9.85; Ir 0.00 3.69 -10.59; Ir -1.36 -1.33 11.11; Ir 1.36 -1.33 11.11; Ir 0.00 -4.46 -10.59; Ir -2.72 3.69 -10.59; Ir 2.72 3.69 -10.59; Ir -1.36 -2.24 -11.27; Ir 1.36 -2.24 -11.27; Ir -4.08 -1.33 11.11; Ir 4.08 -1.33 11.11; Ir 0.00 0.03 -11.92; Ir 0.00 7.34 -9.41; Ir -2.72 0.03 -11.92; Ir 2.72 0.03 -11.92; Ir 0.00 -3.60 11.78; Ir -2.72 -3.60 11.79; Ir 2.72 -3.60 11.79; Ir 0.00 4.56 11.79; Ir -1.36 2.30 12.41; Ir 1.36 2.30 12.41; Ir 0.00 -7.20 10.49; Ir -1.36 5.92 -11.27; Ir 1.36 5.92 -11.27; Ir 1.36 -5.85 12.41; Ir -1.36 -5.85 12.41; Ir 0.00 -8.13 -11.92"}, "run_times": ["relaxations with the learned potential PET-MAD, which propose the guest's sites, 3 runs (108 to 152 atoms): 147 to 211 s each on 16 vCPUs (AMD EPYC, Intel Xeon).", "r²SCAN relaxation, 4 runs (108 to 109 atoms): 135 to 548 s each on 8 vCPUs (AMD EPYC).", "r²SCAN single point, with a search for lower electronic states, in the DFT code, 8 runs (108 to 152 atoms): 302 to 4,945 s each on 16 vCPUs (AMD EPYC, Intel Xeon).", "r²SCAN single point, with a search for lower electronic states, in the DFT code, 3 runs (108 to 152 atoms): 51 to 100 s each on one H100.", "PBEsol stresses of the perfect crystal, for its lattice, in the DFT code (1 atoms): 5 s on 16 vCPUs (AMD EPYC).", "PBEsol single point, with a search for lower electronic states, in the DFT code, 2 runs (108 atoms): 139 to 269 s each on 8 vCPUs (AMD EPYC).", "RPBE stresses of the perfect crystal, for its lattice, in the DFT code (1 atoms): 5 s on 16 vCPUs (AMD EPYC).", "RPBE single point, with a search for lower electronic states, in the DFT code, 2 runs (108 atoms): 145 to 273 s each on 8 vCPUs (AMD EPYC).", "r²SCAN relaxation, 2 runs (152 atoms): 17 to 19 s each on one H200.", "r²SCAN relaxation, 11 runs (152 atoms): 247 to 1,587 s each on 16 vCPUs (AMD EPYC, AMD EPYC 9755, Intel Xeon, Intel Xeon 6975P-C).", "PBEsol single point, with a search for lower electronic states, in the DFT code (152 atoms): 368 s on 16 vCPUs (Intel Xeon).", "PBEsol single point, with a search for lower electronic states, in the DFT code, 2 runs (152 atoms): 29 to 31 s each on one H200.", "RPBE single point, with a search for lower electronic states, in the DFT code (152 atoms): 1,391 s on 16 vCPUs (Intel Xeon).", "RPBE single point, with a search for lower electronic states, in the DFT code, 2 runs (152 atoms): 24 to 31 s each on one H200.", "r²SCAN single point, with a search for lower electronic states, in the DFT code (152 atoms): 83 s on one H200.", "PBEsol single point, with a search for lower electronic states, in the DFT code, 2 runs (152 atoms): 29 to 31 s each on one H100.", "RPBE single point, with a search for lower electronic states, in the DFT code, 2 runs (152 atoms): 31 s each on one H100."]}